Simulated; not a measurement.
{"formula": "Ta12O29", "space_group": "C2/m", "property": "orbital make-up of the electronic states", "method": {"name": "r²SCAN, with Löwdin's projections of the states", "program": "our DFT code", "known_error": "In our tests on 61 crystals, our DFT code and VASP agreed within 0.05 eV on a centre and 1 point on a share nine times in ten, but another choice of orbitals often changes a share by 10 to 60% of itself, and typically moves a centre by 0.1 eV, or by 0.3 for an early metal's d and 0.7 for a metal's p."}, "notes": ["Our DFT code projects the states on free atoms' orbitals, made orthogonal by Löwdin's method, and our own script averages over energy, so counts and shares are approximate.", "A shell's centre is the mean energy of the middle 80% of its filled states, over all its element's atoms, and its marks are the means around their 10% and 90% points. Its count includes its share of the bonds, so a formally empty shell has one too.", "What a shell has below the lowest energy that is counted, as in the 2s bands of N, O and F, is left out, so its count can be short.", "Energies are from the Fermi level, and states are counted down to −12 eV. A shell may have gaps between its marks, so its centre is a mean and needn't be a level. Weight in a distant band can pull a mark far out, and the centre too.", "Densities of states are of both spins, and are converged to about 5%, except beside narrow peaks and in dips. Those at the Fermi level are averaged over about 0.1 eV, so beside a steep edge they take in its tail.", "The rest of the states lies in shells that aren't named, such as most elements' outer s, or in no orbital, as between the atoms. Most metals' empty p shells aren't projected on, so their neighbours' counts and shares take in part of that weight.", "These states are calculated without spin–orbit coupling, which would split Ta 5d."], "values": {"filled_shells": {"Ta 5d": {"electrons_per_atom": 2.4, "centre_eV": -7.25, "lower_mark_eV": -9.2, "upper_mark_eV": -3.7}, "O 2p": {"electrons_per_atom": 4.9, "centre_eV": -6.31, "lower_mark_eV": -8.8, "upper_mark_eV": -4.3}}, "states_at_the_fermi_level_per_eV_per_atom": 0.22, "mean_states_per_eV_per_atom_in_ranges_from_the_fermi_level": {"−1.5 to 0 eV": 0.033, "−0.3 to 0 eV": 0.1, "0 to 0.3 eV": 0.28, "0 to 1.5 eV": 0.4}, "shares_at_the_fermi_level_percent": {"Ta 5d": 92, "O 2p": 6, "the rest": 2}, "states_at_the_fermi_level_per_eV_per_atom_of_its_element": {"Ta 5d": 0.68, "O 2p": 0.019}}, "structure": {"cell": {"a": 20.686, "b": 3.841, "c": 15.647, "beta": 113.09}, "sites": [["Ta", "4i", 0.0391, 0, 0.1318], ["Ta", "4i", 0.0677, 0, 0.6], ["Ta", "4i", 0.12, 0, 0.4034], ["Ta", "4i", 0.1452, 0, 0.8699], ["Ta", "4i", 0.2243, 0, 0.1344], ["Ta", "4i", 0.3037, 0, 0.4024], ["O", "2a", 0, 0, 0], ["O", "4i", 0.0316, 0, 0.4387], ["O", "4i", 0.0556, 0, 0.8648], ["O", "4i", 0.0766, 0, 0.2808], ["O", "4i", 0.1019, 0, 0.7246], ["O", "4i", 0.1383, 0, 0.1421], ["O", "4i", 0.1655, 0, 0.5709], ["O", "4i", 0.1894, 0, 0.0016], ["O", "4i", 0.2184, 0, 0.416], ["O", "4i", 0.249, 0, 0.8593], ["O", "4i", 0.2724, 0, 0.2768], ["O", "4i", 0.333, 0, 0.1385], ["O", "4i", 0.3667, 0, 0.5564], ["O", "4i", 0.4152, 0, 0.4156], ["O", "4i", 0.4557, 0, 0.854]], "relaxed_in": "r²SCAN", "starting_structure": "a guess, made by putting other elements into another crystal's structure, and relaxing or resizing it with learned potentials"}, "ground_state": {"method": "r²SCAN", "program": "our DFT code", "energy_above_hull_meV_per_atom": 19, "magnetic_order": "none"}, "notes_on_the_results": {"notes": ["Within 1.5 eV of the Fermi level the density of states, per eV and atom and averaged over about 0.1 eV, is highest (0.58) at +0.95 eV. Unaveraged, it is under 0.002, as in a gap or a very light band, from about −3.28 to −0.83 eV.", "The remaining notes are on the crystal's structure and ground state.", "The ground state's Fermi level lies about 0.8 eV above a gap of about 2.5 eV, with 2 electrons between them for every 41 atoms."]}, "run_times": {"this_property": ["Our DFT code, r²SCAN single point with density of states (41 atoms, 10×10×10 k-mesh, 18×18×18 k-mesh for the density of states): 33 min on 16 vCPUs (AMD EPYC)."]}}